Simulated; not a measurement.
{"series": "O replaced by 2 F, on bare amorphous Al₂O₃", "what_changes": "the coverage", "about": "These values are gathered from the members' own records, and the series may have further members that aren't given here. A pair of members is compared in the methods that have both. The methods disagree on it if two put it in opposite orders, each by more than any stated margin, and it's otherwise too close to tell if one is within that margin. Signs are counted likewise. A percentage is null where the mean size is within the margin. Agreement between methods doesn't show that they're right.", "quantities": [{"quantity": "the mean energy of O(surface) + 2 HF(g) → 2 F(surface) + H₂O(g), in eV", "methods_and_checks": ["r²SCAN+rVV10, on the lowest structures that a search on learned potentials and DFT's relaxations found. A mean or a change counts from the starting surface. RPBE, rev-vdW-DF2 and HSE06 are single points on the r²SCAN+rVV10 structures and lattice, and of those only rev-vdW-DF2 has dispersion. The cell keeps the untreated lattice, so a modified layer can be strained. Energies have no zero-point, thermal or spin–orbit terms, and none is a barrier. These values haven't been checked against measurements."], "members": [{"member": "0.9 per nm²", "note": "Back bonds broken in the cell, besides those of the atoms that were exchanged: 2. Added atoms that lie beneath a neighbour: 1. New bonds among the surface's own atoms: 5 Al–O. Its own record lists a doubt.", "r²SCAN+rVV10": -3.25, "RPBE": -2.41, "rev-vdW-DF2": -2.9, "HSE06": -2.92}, {"member": "2.7 per nm²", "note": "Back bonds broken in the cell, besides those of the atoms that were exchanged: 4. Added atoms that lie beneath a neighbour: 1. Atoms other than H, N, O, S and halogens that lie over 1.2 Å from the starting places that they best match: 2 Al (up to 1.3 Å). New bonds among the surface's own atoms: 6 Al–O. Its own record lists a doubt.", "r²SCAN+rVV10": -2.56, "RPBE": -2.16, "rev-vdW-DF2": -2.37, "HSE06": -2.31}, {"member": "5.4 per nm²", "note": "Back bonds broken in the cell, besides those of the atoms that were exchanged: 3. Added atoms that lie beneath a neighbour: 4. Atoms other than H, N, O, S and halogens that lie over 1.2 Å from the starting places that they best match: 5 Al (up to 2.2 Å; 2 lifted by over 1.5 Å, and at most 2.1). New bonds among the surface's own atoms: 4 Al–O. Its own record lists a doubt.", "r²SCAN+rVV10": -2.17, "RPBE": -1.78, "rev-vdW-DF2": -1.96, "HSE06": -1.96}, {"member": "7.2 per nm²", "note": "Back bonds broken in the cell, besides those of the atoms that were exchanged: 5. Added atoms that lie beneath a neighbour: 2. Atoms other than H, N, O, S and halogens that lie over 1.2 Å from the starting places that they best match: 5 Al (up to 3.5 Å). New bonds among the surface's own atoms: 7 Al–O. Its own record lists a doubt.", "r²SCAN+rVV10": -2.03, "RPBE": -1.52, "rev-vdW-DF2": -1.8, "HSE06": -1.78}, {"member": "9.9 per nm²", "note": "Back bonds broken in the cell, besides those of the atoms that were exchanged: 3. Added atoms that lie beneath a neighbour: 8. Atoms other than H, N, O, S and halogens that lie over 1.2 Å from the starting places that they best match: 4 Al (up to 4.1 Å; 2 lifted by over 1.5 Å, and at most 1.7). New bonds among the surface's own atoms: 5 Al–O. Its own record lists a doubt.", "r²SCAN+rVV10": -1.89, "RPBE": -1.38, "rev-vdW-DF2": -1.66, "HSE06": -1.62}], "agreement": {"margin": 0.03, "all methods": {"on_each_member's_sign": {"agree": 5, "disagree": 0}, "on_each_pair's_order": {"agree": 10, "disagree": 0}}, "RPBE against r²SCAN+rVV10": {"on_each_member's_sign": {"agree": 5, "disagree": 0}, "on_each_pair's_order": {"agree": 10, "disagree": 0}, "mean_difference": 0.53, "mean_absolute_difference_as_percent_of_the_mean_size": 22.3, "mean_absolute_difference_in_changes_between_members_as_percent_of_their_mean_size": 31.1}, "rev-vdW-DF2 against r²SCAN+rVV10": {"on_each_member's_sign": {"agree": 5, "disagree": 0}, "on_each_pair's_order": {"agree": 10, "disagree": 0}, "mean_difference": 0.242, "mean_absolute_difference_as_percent_of_the_mean_size": 10.2, "mean_absolute_difference_in_changes_between_members_as_percent_of_their_mean_size": 10.5}, "HSE06 against r²SCAN+rVV10": {"on_each_member's_sign": {"agree": 5, "disagree": 0}, "on_each_pair's_order": {"agree": 10, "disagree": 0}, "mean_difference": 0.262, "mean_absolute_difference_as_percent_of_the_mean_size": 11.0, "mean_absolute_difference_in_changes_between_members_as_percent_of_their_mean_size": 8.0}}}, {"quantity": "the rise of the vacuum level over the slab's inside, in eV", "methods_and_checks": ["r²SCAN+rVV10, on the lowest structures that a search on learned potentials and DFT's relaxations found. A mean or a change counts from the starting surface. RPBE, rev-vdW-DF2 and HSE06 are single points on the r²SCAN+rVV10 structures and lattice, and of those only rev-vdW-DF2 has dispersion. The cell keeps the untreated lattice, so a modified layer can be strained. Energies have no zero-point, thermal or spin–orbit terms, and none is a barrier. These values haven't been checked against measurements. A rebuilt layer's shift of levels depends on the structure that its search ended in, which all the methods share. In 76 such layers a second search moved it by a mean 22% (0.24 eV) in r²SCAN+rVV10, and by up to 2 eV, with a change of sign. It moved 78 plain overlayers' shifts by a mean 4%, and seven of those by 0.05 to 0.5 eV."], "members": [{"member": "0.9 per nm²", "note": "Its own record lists a doubt.", "r²SCAN+rVV10": -0.07, "RPBE": -0.08, "rev-vdW-DF2": -0.07, "HSE06": -0.07}, {"member": "2.7 per nm²", "note": "Its own record lists a doubt.", "r²SCAN+rVV10": 1.25, "RPBE": 1.24, "rev-vdW-DF2": 1.21, "HSE06": 1.29}, {"member": "5.4 per nm²", "note": "Its own record lists a doubt.", "r²SCAN+rVV10": 1.69, "RPBE": 1.67, "rev-vdW-DF2": 1.63, "HSE06": 1.75}, {"member": "7.2 per nm²", "note": "Its own record lists a doubt.", "r²SCAN+rVV10": 1.05, "RPBE": 1.05, "rev-vdW-DF2": 1.02, "HSE06": 1.11}, {"member": "9.9 per nm²", "note": "Its own record lists a doubt.", "r²SCAN+rVV10": 1.75, "RPBE": 1.74, "rev-vdW-DF2": 1.69, "HSE06": 1.83}], "agreement": {"margin": 0.03, "all methods": {"on_each_member's_sign": {"agree": 5, "disagree": 0}, "on_each_pair's_order": {"agree": 10, "disagree": 0}}, "RPBE against r²SCAN+rVV10": {"on_each_member's_sign": {"agree": 5, "disagree": 0}, "on_each_pair's_order": {"agree": 10, "disagree": 0}, "mean_difference": -0.01, "mean_absolute_difference_as_percent_of_the_mean_size": 0.9, "mean_absolute_difference_in_changes_between_members_as_percent_of_their_mean_size": 0.9}, "rev-vdW-DF2 against r²SCAN+rVV10": {"on_each_member's_sign": {"agree": 5, "disagree": 0}, "on_each_pair's_order": {"agree": 10, "disagree": 0}, "mean_difference": -0.038, "mean_absolute_difference_as_percent_of_the_mean_size": 3.3, "mean_absolute_difference_in_changes_between_members_as_percent_of_their_mean_size": 3.5}, "HSE06 against r²SCAN+rVV10": {"on_each_member's_sign": {"agree": 5, "disagree": 0}, "on_each_pair's_order": {"agree": 10, "disagree": 0}, "mean_difference": 0.048, "mean_absolute_difference_as_percent_of_the_mean_size": 4.1, "mean_absolute_difference_in_changes_between_members_as_percent_of_their_mean_size": 4.2}}}, {"quantity": "the mean energy of O(surface) + 2 HF(g) → 2 F(surface) + H₂O(g), with the RPA, in eV", "methods_and_checks": ["r²SCAN+rVV10, as for the other mean energy. The RPA is exact exchange and the random-phase approximation's correlation on PBEsol's orbitals, in the DFT code, as single points without spin on the r²SCAN+rVV10 structures, and rSE adds renormalised single excitations. The slabs have one shifted k-point, or 2×2 where that needed a large correction, and 10 Å or more of vacuum, and the response a cutoff of 200 eV, with the DFT code's own corrections for the mesh and that cutoff. A 2×2 mesh moved three such energies by at most 2%, and six with large corrections by 1 to 22% (about 0.02 eV at most). 400 eV moved three on Si(100) by about 1%. These values haven't been checked against measurements."], "members": [{"member": "0.9 per nm²", "note": "Its own record lists a doubt.", "r²SCAN+rVV10": -3.25, "RPA": -2.96, "RPA+rSE": -3.15}, {"member": "2.7 per nm²", "note": "Its own record lists a doubt.", "r²SCAN+rVV10": -2.56, "RPA": -2.35, "RPA+rSE": -2.48}, {"member": "5.4 per nm²", "note": "Its own record lists a doubt.", "r²SCAN+rVV10": -2.17, "RPA": -2.0, "RPA+rSE": -2.08}, {"member": "7.2 per nm²", "note": "Its own record lists a doubt.", "r²SCAN+rVV10": -2.03, "RPA": -1.85, "RPA+rSE": -1.95}, {"member": "9.9 per nm²", "note": "Its own record lists a doubt.", "r²SCAN+rVV10": -1.89, "RPA": -1.69, "RPA+rSE": -1.81}], "agreement": {"margin": 0.03, "all methods": {"on_each_member's_sign": {"agree": 5, "disagree": 0}, "on_each_pair's_order": {"agree": 10, "disagree": 0}}, "RPA against r²SCAN+rVV10": {"on_each_member's_sign": {"agree": 5, "disagree": 0}, "on_each_pair's_order": {"agree": 10, "disagree": 0}, "mean_difference": 0.21, "mean_absolute_difference_as_percent_of_the_mean_size": 8.8, "mean_absolute_difference_in_changes_between_members_as_percent_of_their_mean_size": 8.3}, "RPA+rSE against r²SCAN+rVV10": {"on_each_member's_sign": {"agree": 5, "disagree": 0}, "on_each_pair's_order": {"agree": 10, "disagree": 0}, "mean_difference": 0.086, "mean_absolute_difference_as_percent_of_the_mean_size": 3.6, "mean_absolute_difference_in_changes_between_members_as_percent_of_their_mean_size": 1.5}}}, {"quantity": "the energy to take off AlF₃(g), in eV", "methods_and_checks": ["r²SCAN+rVV10. Each value is one local removal from the lowest structure that a search found, with ligands from within 5 Å. What stays behind was only relaxed, so a value is an upper bound, and can jump by several eV between members with the atom that was within reach and how well its hole heals. All the methods share those structures, so their agreement doesn't make such a jump a trend in etching. None has been checked against a measurement. RPBE, rev-vdW-DF2 and HSE06 are single points on the r²SCAN+rVV10 structures and lattice, and of those only rev-vdW-DF2 has dispersion. The cell keeps the untreated lattice, so a modified layer can be strained. Energies have no zero-point, thermal or spin–orbit terms, and none is a barrier."], "members": [{"member": "2.7 per nm²", "note": "Bonds cut: 3 Al–O and 3 Al–F. It had 2 of its 3 ligands, and took 1 from other atoms. Its own record lists a doubt.", "r²SCAN+rVV10": 5.24, "RPBE": 3.52, "rev-vdW-DF2": 4.65, "HSE06": 4.45}, {"member": "5.4 per nm²", "note": "Bonds cut: 2 Al–O and 2 Al–F. It had 2 of its 3 ligands, and took 1 from other atoms. Its own record lists a doubt.", "r²SCAN+rVV10": 3.31, "RPBE": 1.74, "rev-vdW-DF2": 2.77, "HSE06": 2.62}, {"member": "7.2 per nm²", "note": "Bonds cut: 2 Al–O and 3 Al–F. It had 2 of its 3 ligands, and took 1 from other atoms. With the rest in its lowest known form it would be 3.43 eV in r²SCAN+rVV10. Its own record lists a doubt.", "r²SCAN+rVV10": 5.47, "RPBE": 3.49, "rev-vdW-DF2": 4.79, "HSE06": 4.61}, {"member": "9.9 per nm²", "note": "Bonds cut: 1 Al–O and 5 Al–F. It had 3 of its 3 ligands already. Its own record lists a doubt.", "r²SCAN+rVV10": 3.4, "RPBE": 1.74, "rev-vdW-DF2": 2.85, "HSE06": 2.63}], "agreement": {"margin": 0.03, "all methods": {"on_each_member's_sign": {"agree": 4, "disagree": 0}, "on_each_pair's_order": {"agree": 4, "disagree": 0, "too_close_to_tell": 2}}, "RPBE against r²SCAN+rVV10": {"on_each_member's_sign": {"agree": 4, "disagree": 0}, "on_each_pair's_order": {"agree": 4, "disagree": 0, "too_close_to_tell": 2}, "mean_difference": -1.73, "mean_absolute_difference_as_percent_of_the_mean_size": 39.8, "mean_absolute_difference_in_changes_between_members_as_percent_of_their_mean_size": 15.5}, "rev-vdW-DF2 against r²SCAN+rVV10": {"on_each_member's_sign": {"agree": 4, "disagree": 0}, "on_each_pair's_order": {"agree": 6, "disagree": 0}, "mean_difference": -0.59, "mean_absolute_difference_as_percent_of_the_mean_size": 13.5, "mean_absolute_difference_in_changes_between_members_as_percent_of_their_mean_size": 5.5}, "HSE06 against r²SCAN+rVV10": {"on_each_member's_sign": {"agree": 4, "disagree": 0}, "on_each_pair's_order": {"agree": 5, "disagree": 0, "too_close_to_tell": 1}, "mean_difference": -0.777, "mean_absolute_difference_as_percent_of_the_mean_size": 17.9, "mean_absolute_difference_in_changes_between_members_as_percent_of_their_mean_size": 6.4}}}]}